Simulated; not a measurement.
{"film": "amorphous In–Ga–Zn oxide (In:Ga:Zn = 10:1:1)", "defect": "a doubly ionised oxygen vacancy", "series": "Oxygen vacancies in whole cells of amorphous In–Ga–Zn oxides, from film to film", "method": "Plane-wave PAW DFT in our DFT code, at the one k-point (¼, ¼, ¼) and at the film's own fixed lattice. r²SCAN found the structures, with the middle of a smooth cutoff at 330 eV in the searches and then at 540 eV. HSE06, DD-PBE0 and HISS are single points at those structures, at 510 eV. DD-PBE0 has 1/ε∞ = 0.25 of exact exchange, by the film's calculated ε∞, and HISS is a double range-separated hybrid. An even number of electrons was relaxed without spin, and then tested for a lower magnetic state in r²SCAN, but not in the hybrids. \"HSE06, relaxed\" has each structure converged again in HSE06. The search alone was at the k-point (½, ½, ½). A site is named by the metals about its O in the perfect film. A vacancy's site is the O's place that is left over when all O are matched to those by the least movement. The vacancy was relaxed at every O, and again with each near O halfway into it. Further starts came from a learned potential, which relaxed nine hard shakes at every O, and annealed the 16 lowest sites for 16 ps at up to 900 K. The neutral vacancy was relaxed at every O and about the lowest ionised forms, with metals drawn together, but had no anneal of its own, which may raise the level. A neutral form counts only if it keeps its electrons, though one that gives them to the conduction band may lie lower. A minimum or a hop wasn't kept if its atoms that move over 0.5 Å (16 or more, for a neutral form) form a chain across the cell, and so join their own images. A glass can relax for good when it's disturbed. So at low or limiting minima the defect was undone and the film relaxed, and any gain of over 0.05 eV was added back there, and at each minimum that is nearer to that film than to the first. That test can miss a gain, so a low site may still owe some of its depth to one. It can also find a gain that a form hadn't taken, which puts that form too high. A vacancy's O was put back in its own place and in other holes, 24 of them for the lowest sites. Hops between those minima were then tried in rounds, the likeliest to carry the flow first, by nudged elastic bands, and each saddle was converged and relaxed down both sides. It gets the lesser of their gains, and lies no lower than either. A converged elastic band also joins its own ends, at its top, and a low one that failed to was run longer, with twice the images. A band can step over a narrow saddle or a gain, or pass through a minimum or a hop that spans the cell, and so may join its ends too low. A minimum's chain across the cell was counted from the first film. But once the search had ended, up to two refused minima of charge +2 were tested further, if they lay over 0.05 eV under the lowest and had no chain as counted from a film that had relaxed for good. Each was kept if it stayed that low after more tests for a gain, and also after allowing for its change against plain vacancies in a cell four times as large. A gain that those tests found was also added back at any kept minimum that is nearer to its film than to every earlier one. The long-range barrier is the top of the lowest way that was found from a site to its own periodic image, over the cell's lowest site, without the zero-point energy. The diffusivity D is that of one defect in equilibrium on the whole periodic network, as the mean of three axes. The search aims at the lowest way in any direction, so D is often that of one channel, which repeats from cell to cell. Rates are from harmonic transition-state theory with quantum modes and no thermal expansion, times Skodje and Truhlar's tunnelling factor for a parabolic barrier. A prefactor is one saddle's rate divided by exp(−barrier/kT), so it includes the zero-point energy, which the barrier leaves out. Every method's rate has r²SCAN's prefactor, in which any other mode within 15 cm⁻¹ of zero counts as 15. The modes are the whole cell's, at the search's settings. A site's share of the time includes its vibrations' free energy, and a rate from the lowest site counts only for that site's share. Only the sites and saddles that matter most were converged at 540 eV, and have their own hybrids and modes. The rest keep the search's energies, moved as those moved on average, though a hybrid can reorder them by a few tenths of an eV. A linear fit of ours, of the hybrids' energies to interatomic distances, then picked any further minima of charge +2 that a hybrid might put under the lowest, and up to three of those were converged too. One was passed over if it lay in another relaxed film, or if its own or a neighbour's undoing showed a gain in r²SCAN, or by that fit one of over half its depth in a hybrid. No value is the fit's. It also picked saddles to converge, where their assumed heights made a hybrid's way across seem too low or too high. A step's free energy is never taken as lower than that of either end. Where unconverged minima more than halved D in that way, the weightiest were converged too. A missed hop would make D too low, and a missed deeper site too high. A real film also has rarer and deeper sites than one cell, and other defects that trap, so fewer defects should move more slowly there. A formation energy has the Fermi level at the same method's conduction edge, with the atoms at rest, counts O from ½O₂ and H from ½H₂, and has Kumagai and Oba's correction for a charge's images, as the mean over the cell's converged structures at that charge. The level is the Fermi level at which the lowest forms that were found at the two charges tie, wherever they lie in the cell. It's counted from that edge, so one in the gap is negative. D is the vacancy's, as the net flow of O that it carries, and not a tracer's. D at the edge is for the Fermi level at the conduction edge, if the ionised vacancy freely becomes the cell's lowest neutral one, which is assumed not to move. That one's hops would raise it, and a lower neutral form would lower it. It leaves out the charge +1, and the change in vibrations between those two. In, Ga and Zn count as bonded to O within 2.65, 2.35 and 2.5 Å, and to H within 2.45, 2.2 and 2.25. A bond to O is broken or made if it passes that by 0.15 Å on both sides.", "film's_making": "The film is modelled by 7 cubic, periodic and stoichiometric cells of 177 atoms, with no surface and no hydrogen of their own. A learned potential cooled each from a melt, at 30 K/ps from 1,900 to 700 K, at no pressure. Most compositions were cooled more slowly, but those like this one then tend to crystallise. 1 more of this film's cells was dropped for beginning to crystallise. r²SCAN relaxed the cells to zero pressure, though a cube keeps a shear stress of about 1 GPa, and aged them: it put a vacancy (neutral, and +2) or a proton at each O, or a hydride beside each metal atom, relaxed, undid that and relaxed again, and kept any form that was over 0.04 eV lower with no O–O or metal–metal bond. A wider search can still find lower ones. A sputtered or ALD film isn't made so, and its structure may differ.", "known_errors": "An ionised vacancy's change fills much of so small a cell, so one cell's figures are rough. In six cells of different compositions, r²SCAN's search went on with more starts at every O, about 65% more hops and a longer anneal at 1,000 K. That found a lower way across in three, by 0.10 to 0.32 eV, and moved the barrier by 0.13 eV (root mean square; 9%) and D at 300 °C by 0.9 of a decade. In 12 cells the lowest site and the two weightiest saddles were converged again in a cell eight times as large, in r²SCAN at the lower cutoff and with no new search. The heights of 19 saddles moved by 0.27 eV (root mean square; 19% of the mean barrier), and by up to 0.8, while 5 didn't converge. None of those cells was of lowered density. A minimum that is nearer to several relaxed films than to the first takes the greatest of their gains, which may be too much. At the search's own sites every method takes r²SCAN's gain, which the lowest has in about a third of the cells. Some of a site's depth in a hybrid may be a gain of the film's that r²SCAN lacks. The remaining tests were of single hops in such films. At the full cutoff and with opposite finite differences, 12 hops' r²SCAN prefactors moved by 0.08 of a decade (root mean square; 20%), but the harmonic approximation itself wasn't tested. At the same structures, 31 r²SCAN barriers differed in VASP by 0.05 eV (root mean square; 6%). Against the RPA at the same structures, 36 barriers of defects with H were on average 12% lower in r²SCAN, and 7 to 8% in HSE06 and DD-PBE0, while HISS's scattered by 12%. For 24 of bare vacancies, the root mean square difference was 5% in HSE06 and DD-PBE0, 10% in r²SCAN and 14% in HISS.", "lab_check": "We found no measured barrier or rate that is known to be this defect's, so these values are unchecked. Models of films' anneals and transistors' drift that were built on like calculations have missed their tests against measurements.", "cell": {"name": "cell 2", "atoms": "In60 Ga6 Zn6 O105", "side_Å": 13.31, "film's_density_g/cm³": 6.57, "defects_per_cm³": "4e+20"}, "search": "746 relaxations and 612 tried hops gave 489 minima and 322 saddles that were kept. Of those, 7 sites and 18 tops were converged at 540 eV and kept, which in r²SCAN at 300 °C have 95% of the defect's time and 66% of the resistance. The main ones are given.", "lowest_sites": [{"site": "O 154 (In4)", "film's_change": {"furthest_move": "In by 2.12 Å", "move_over_0.5_Å": "2 In and 6 O", "bonds_broken": "7 In–O and 1 Zn–O", "bonds_made": "6 In–O"}, "over_the_lowest_eV": {"r²SCAN": 0.0, "HSE06": 0.03, "DD-PBE0": 0.03, "HISS": 0.06, "HSE06, relaxed": 0.02}, "share_of_the_defect's_time_in_r²SCAN": {"100 °C": "39%", "400 °C": "33%"}}, {"site": "O 154 (In4)", "film's_change": {"furthest_move": "In by 2.01 Å", "move_over_0.5_Å": "2 In and 5 O", "bonds_broken": "6 In–O and 1 Zn–O", "bonds_made": "4 In–O"}, "over_the_lowest_eV": {"r²SCAN": 0.01, "HSE06": 0.03, "DD-PBE0": 0.03, "HISS": 0.06, "HSE06, relaxed": 0.0}, "share_of_the_defect's_time_in_r²SCAN": {"100 °C": "49%", "400 °C": "45%"}}, {"site": "O 154 (In4)", "film's_change": {"furthest_move": "In by 1.94 Å", "move_over_0.5_Å": "1 In, 4 O and 1 Zn", "bonds_broken": "5 In–O and 1 Zn–O", "bonds_made": "5 In–O"}, "over_the_lowest_eV": {"r²SCAN": 0.01, "HSE06": 0.0, "DD-PBE0": 0.0, "HISS": 0.0, "HSE06, relaxed": 0.01}, "share_of_the_defect's_time_in_r²SCAN": {"100 °C": "5%", "400 °C": "6%"}}], "lowest_way_across_in_r²SCAN": {"steps": 9, "sites": "O 97 (In4), O 154 (In4), O 156 (In3Zn), O 106 (In4), O 139 (In4), O 112 (In4), O 97 (In4)"}, "limiting_steps": [{"step": "O moves into the vacancy", "top": "a saddle", "sites": ["In4", "In4"], "O_moves_Å": 1.56, "film's_change": {"furthest_move": "O by 1.56 Å", "move_over_0.5_Å": "5 O and 1 In", "bonds_broken": "5 In–O", "bonds_made": "6 In–O"}, "moving_O's_metals": "In at 2.09 Å (6 O), In at 2.12 Å (6 O), In at 2.53 Å (6 O)", "atoms_within_3.5_Å_of_the_moving_O_xyz": "O 0.00 0.00 0.00; In 0.77 -1.43 1.31; In -0.30 2.06 -0.39; In 1.72 -0.03 -1.85; In -2.09 -0.56 -1.58; O 0.01 -1.04 -2.50; O 1.95 -1.96 -0.76; O -1.91 1.46 -1.68; O 0.59 1.84 -2.40; O -1.42 2.34 1.57; O 1.67 0.49 2.65; O 1.23 2.81 0.93; In 0.09 -3.04 -1.38; O -0.39 -3.32 0.68; O 3.20 1.05 -0.74; O -0.61 -1.76 2.94", "imaginary_wavenumber_cm⁻¹": 84, "over_the_lowest_site_eV": {"r²SCAN": 1.23, "HSE06": 1.36, "DD-PBE0": 1.37, "HISS": 1.51, "HSE06, relaxed": 1.37}, "prefactor_from_r²SCAN's_lowest_site_THz": {"100 °C": 3.6, "200 °C": 3.4, "300 °C": 3.3, "400 °C": 3.3}, "share_of_the_network's_resistance_in_r²SCAN": {"100 °C": "29%", "400 °C": "15%"}, "sets_the_barrier_in": ["r²SCAN"]}, {"step": "the film rearranges about the defect", "top": "a saddle", "sites": ["In3"], "O_moves_Å": 1.53, "film's_change": {"furthest_move": "O by 1.53 Å", "move_over_0.5_Å": "4 O and 1 In", "bonds_broken": "5 In–O", "bonds_made": "2 In–O"}, "moving_O's_metals": "In at 2.09 Å (5 O), In at 2.10 Å (5 O)", "atoms_within_3.5_Å_of_the_moving_O_xyz": "O 0.00 0.00 0.00; In 1.94 0.75 0.25; In -0.81 -0.55 1.86; O 0.84 -1.83 2.08; In -1.60 -2.32 -0.90; In 1.50 -2.58 0.21; In -2.05 2.14 -0.49; O -2.31 -1.75 0.93; O -2.77 0.24 -1.24; O 2.41 0.38 -1.87; In 0.89 -0.70 -2.91; O -1.03 -1.49 -2.71; O 3.05 -1.11 0.44; O 1.77 2.75 -0.51; O -2.79 1.30 1.26; O -0.19 1.13 3.21", "imaginary_wavenumber_cm⁻¹": 105, "over_the_lowest_site_eV": {"r²SCAN": 1.23, "HSE06": 1.38, "DD-PBE0": 1.38, "HISS": 1.57, "HSE06, relaxed": 1.39}, "prefactor_from_r²SCAN's_lowest_site_THz": {"100 °C": 0.61, "200 °C": 0.58, "300 °C": 0.56, "400 °C": 0.55}, "share_of_the_network's_resistance_in_r²SCAN": {"100 °C": "16%", "400 °C": "14%"}}, {"step": "O moves into the vacancy", "top": "a saddle", "sites": ["In4", "In4"], "O_moves_Å": 1.74, "film's_change": {"furthest_move": "O by 1.74 Å", "move_over_0.5_Å": "4 O and 1 In", "bonds_broken": "5 In–O", "bonds_made": "3 In–O"}, "moving_O's_metals": "In at 2.19 Å (6 O), In at 2.24 Å (6 O), In at 2.40 Å (6 O)", "atoms_within_3.5_Å_of_the_moving_O_xyz": "O 0.00 0.00 0.00; In -0.05 1.61 -1.48; In -1.25 0.23 1.84; In -1.79 -1.38 -0.81; In 2.52 0.88 0.01; O -1.83 0.55 -1.90; In 1.27 -2.43 -0.49; O 0.21 -1.09 2.68; O 2.64 -1.18 0.54; O 2.06 0.80 -2.03; O -2.59 1.55 0.77; O -2.38 -1.78 1.19; O 1.47 2.86 -0.30; O -0.63 -3.19 -0.31; O 2.32 1.30 2.05", "imaginary_wavenumber_cm⁻¹": 60, "over_the_lowest_site_eV": {"r²SCAN": 1.2, "HSE06": 1.43, "DD-PBE0": 1.43, "HISS": 1.65, "HSE06, relaxed": 1.43}, "prefactor_from_r²SCAN's_lowest_site_THz": {"100 °C": 7.8, "200 °C": 6.7, "300 °C": 6.2, "400 °C": 5.9}, "share_of_the_network's_resistance_in_r²SCAN": {"100 °C": "16%", "400 °C": "11%"}}, {"step": "the film rearranges about the defect", "top": "a saddle", "sites": ["In4", "In4"], "O_moves_Å": 1.25, "film's_change": {"furthest_move": "O by 1.25 Å", "move_over_0.5_Å": "4 O and 2 In", "bonds_broken": "3 In–O", "bonds_made": "2 In–O"}, "moving_O's_metals": "In at 2.04 Å (5 O), In at 2.19 Å (6 O), In at 2.22 Å (6 O)", "atoms_within_3.5_Å_of_the_moving_O_xyz": "O 0.00 0.00 0.00; In 0.09 -2.01 0.35; In 1.59 1.18 0.93; In -1.34 1.66 -0.62; O 0.15 2.64 0.37; In -1.68 0.03 2.31; O -0.83 -1.84 2.31; O 1.18 0.36 2.87; In 1.44 0.88 -2.65; O -0.52 1.71 -2.65; O -2.38 1.73 1.29; O 0.50 -2.80 -1.55; O 3.21 -0.21 0.99; O -2.87 0.70 -1.71; O 2.60 1.88 -1.25", "imaginary_wavenumber_cm⁻¹": 100, "over_the_lowest_site_eV": {"r²SCAN": 1.31, "HSE06": 1.29, "DD-PBE0": 1.3, "HISS": 1.31, "HSE06, relaxed": 1.3}, "prefactor_from_r²SCAN's_lowest_site_THz": {"100 °C": 0.16, "200 °C": 0.17, "300 °C": 0.18, "400 °C": 0.19}, "share_of_the_network's_resistance_in_r²SCAN": {"100 °C": "0%", "400 °C": "1%"}, "sets_the_barrier_in": ["HSE06", "DD-PBE0", "HSE06, relaxed"]}, {"step": "the film rearranges about the defect", "top": "a saddle", "sites": ["In2Ga"], "O_moves_Å": 1.37, "film's_change": {"furthest_move": "O by 1.37 Å", "move_over_0.5_Å": "3 O and 2 In", "bonds_broken": "3 In–O", "bonds_made": "5 In–O"}, "moving_O's_metals": "In at 1.99 Å (6 O), In at 2.03 Å (5 O)", "atoms_within_3.5_Å_of_the_moving_O_xyz": "O 0.00 0.00 0.00; In -0.08 -1.25 1.55; In 1.28 -0.41 -1.53; O 1.31 1.70 -1.71; O 0.16 0.79 2.64; In -0.11 2.43 1.44; O -1.78 2.31 0.23; O -0.21 -1.67 -2.50; In -0.57 2.60 -1.70; O -2.14 -2.39 0.44; O 0.51 -3.14 0.64; In -3.15 0.81 -0.36; O -2.18 1.27 -2.28", "imaginary_wavenumber_cm⁻¹": 47, "over_the_lowest_site_eV": {"r²SCAN": 0.96, "HSE06": 1.19, "DD-PBE0": 1.18, "HISS": 1.38, "HSE06, relaxed": 1.2}, "prefactor_from_r²SCAN's_lowest_site_THz": {"100 °C": 14.0, "200 °C": 12.0, "300 °C": 11.0, "400 °C": 11.0}, "share_of_the_network's_resistance_in_r²SCAN": {"100 °C": "0%", "400 °C": "0%"}, "sets_the_barrier_in": ["HISS"]}], "long-range_barrier_eV": {"r²SCAN": 1.23, "HSE06": 1.29, "DD-PBE0": 1.3, "HISS": 1.38, "HSE06, relaxed": 1.3}, "its_range_across_methods": {"eV": 0.15, "percent_of_their_mean": 12}, "that_barrier_plus_the_lowest_site's_formation_energy_eV": {"r²SCAN": 2.42, "HSE06": 2.4, "DD-PBE0": 3.03, "HISS": 3.38, "HSE06, relaxed": 2.47}, "plainly_relaxed_vacancies_over_the_lowest_site_in_r²SCAN_eV": {"least": 0.27, "median": 1.36}, "level_(+2/0)_between_the_lowest_forms,_from_the_conduction_edge_eV": {"r²SCAN": 0.72, "HSE06": 0.67, "DD-PBE0": 0.37, "HISS": 0.45, "HSE06, relaxed": 0.64}, "diffusivity": {"100 °C": {"log10_of_D_in_cm²/s": {"r²SCAN": -18.5, "HSE06": -19.9, "DD-PBE0": -19.9, "HISS": -20.4, "HSE06, relaxed": -20.2}, "range_in_decades": 1.9, "log10_of_D_at_the_edge": "the same"}, "200 °C": {"log10_of_D_in_cm²/s": {"r²SCAN": -15.0, "HSE06": -16.1, "DD-PBE0": -16.1, "HISS": -16.6, "HSE06, relaxed": -16.3}, "range_in_decades": 1.6, "log10_of_D_at_the_edge": "the same"}, "300 °C": {"log10_of_D_in_cm²/s": {"r²SCAN": -12.8, "HSE06": -13.6, "DD-PBE0": -13.6, "HISS": -14.2, "HSE06, relaxed": -13.8}, "range_in_decades": 1.4, "log10_of_D_at_the_edge": "the same"}, "400 °C": {"log10_of_D_in_cm²/s": {"r²SCAN": -11.2, "HSE06": -11.8, "DD-PBE0": -11.9, "HISS": -12.4, "HSE06, relaxed": -11.9}, "range_in_decades": 1.2, "log10_of_D_at_the_edge": "the same"}}, "Arrhenius_fit_of_D": {"activation_energy_eV": {"r²SCAN": 1.2, "HSE06": 1.34, "DD-PBE0": 1.34, "HISS": 1.31, "HSE06, relaxed": 1.37}, "log10_of_D0_in_cm²/s": {"r²SCAN": -2.2, "HSE06": -1.8, "DD-PBE0": -1.8, "HISS": -2.6, "HSE06, relaxed": -1.7}}, "notes": ["In the search, the defect was undone at 29 minima of charge +2, and the film gained under 0.05 eV at each.", "Of the minima that the fit picked, 1 was passed over for a likely gain of the film's, which wasn't added back.", "At 1 of the converged sites and tops the run in relaxed HSE06 failed or moved away, so the HSE06 single point stands in, plus the others' mean change on relaxing."], "run_times": ["rough r²SCAN relaxations of a search, in our DFT code, 112 runs (177 atoms): 66 to 6,241 s each on 4 vCPUs (AMD EPYC, Intel Xeon).", "rough r²SCAN searches for saddles, from guesses or nudged elastic bands, with their descents, in our DFT code, 342 runs (176 atoms): 132 to 14,001 s each on 4 vCPUs (AMD EPYC, Intel Xeon).", "rough r²SCAN nudged elastic bands with twice the images, and their saddles and descents, in our DFT code, 2 runs (176 atoms): 2,046 to 2,424 s each on 8 vCPUs (Intel Xeon).", "rough r²SCAN relaxations of a search, in our DFT code, 6 runs (177 atoms): 303 to 442 s each on 8 vCPUs (Intel Xeon).", "r²SCAN relaxation and single point, in our DFT code, 7 runs (176 atoms): 208 to 885 s each on 8 vCPUs (AMD EPYC, Intel Xeon).", "single points in HSE06, DD-PBE0, HISS, with the search for lower states, in our DFT code, 25 runs (176 atoms): 41 to 71 s each on one H100.", "HSE06 relaxation and single point, in our DFT code, 7 runs (176 atoms): 24 to 35 s each on one H100.", "the whole cell's rough r²SCAN force constants, by finite differences, in our DFT code, 25 runs (176 atoms): 152 to 239 s each on one H100.", "r²SCAN saddle search and single point, in our DFT code, 18 runs (176 atoms): 256 to 921 s each on 8 vCPUs (AMD EPYC, Intel Xeon).", "HSE06 saddle search and single point, in our DFT code, 17 runs (176 atoms): 30 to 84 s each on one H100.", "the molecule O₂ in each method, in our DFT code (2 atoms): 82 s on one H200."]}